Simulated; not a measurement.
{"material": "F-43m SiC(110) on P-3m1 GeSb₄Te₇(0001)", "family": "junctions of semiconductors and insulators", "design": {"substrate": "GeSb4Te7", "film": "SiC", "fit": 1}, "method": "Our DFT code. r²SCAN+rVV10 with PAW at 480 eV and a dipole correction, on two stoichiometric slabs that meet at one interface, in vacuum. A metal's slab is about 12 Å thick, and another's about 18 to 22 Å, or less in the densest crystals. The learned potential PET-MAD, with D3, thins the strained film, relaxes each slab's far face, and searches the placings of a few stored endings. It moves a magnetic metal, and some other magnets, only as a whole, and those thin as a usual metal does. For up to three pairs of endings, DFT then relaxes up to 6 Å on each side of the interface, with the rest of the film rigid, and the same atoms of each slab alone. The values are those of the pair with the highest work of separation less the cost of its two cuts, which is the potential's less what the bare slabs gain in DFT. Band edges are the unstrained bulk crystals' in HSE06, plus spin–orbit shifts from r²SCAN in VASP where an element is as heavy as Cu (in a magnet, only with Se, Br, Te or I). They are lined up by the atoms' potentials in each slab's middle, and followed to the interface along any field there. Where a metal's carriers enter r²SCAN's own bands, they are read just behind the relaxed atoms. The crystals were relaxed once beforehand in VASP's r²SCAN+rVV10, and PET-MAD ranked their faces.", "check_against_measurements": {"summary": "The valence offsets were compared with published measurements on 103 pairs, whatever face was measured, and the conduction offsets on 40, many of them derived from measured gaps. They were 0.91 and 0.93 eV off (root mean square). Half of the valence offsets were within 0.38 eV, but 19 missed by over 1 eV, and the worst by 3.9 eV. Sorted afterwards, those with a face that is said to be made neutral by a partly filled plane, or with a warning of a field, did no better than predicting no change, and those with a gap of over 6 eV were about 1.2 eV off. The work and the dipole are unchecked. About a fifth of the library was added after this comparison: most of its magnets, ordered alloys and semimetals, every crystal of over 24 atoms, and those with Pr, Nd or a noble gas.", "properties": {"valence offset": {"bar": "missed, with a mean error in a change of 0.92 eV, against a bar of 0.35 and 1.76 for predicting no change", "least_change_taken_as_resolved": "0.95 eV"}, "conduction offset": {"bar": "missed, with a mean error in a change of 0.70 eV, against a bar of 0.35 and 1.42 for predicting no change", "least_change_taken_as_resolved": "0.95 eV"}}}, "known_limit": "Our DFT code often warns that a k-mesh, which is shifted off Γ, lacks the crystal's symmetry. For 107 bulk crystals with that warning, the HSE06 gaps were within 0.1 eV of VASP's. Its effect on the slabs is untested.", "no_result": "The band edges of bulk GeSb₄Te₇ couldn't be calculated, so no DFT was run on the interface. The electrons did not reach self-consistency.", "run_times": ["r²SCAN+rVV10 potentials and edges of a bulk crystal in our DFT code, 2 runs (2 to 12 atoms): 6 to 17 s each on 16 vCPUs (AMD EPYC, Intel Xeon).", "HSE06 band edges of a bulk crystal in our DFT code, 2 runs (2 to 12 atoms): 8 to 36 s each on 16 vCPUs (AMD EPYC, Intel Xeon).", "a step, with no result: 393 s on 16 vCPUs (AMD EPYC).", "structure search with the learned potential PET-MAD and D3 (168 atoms): 606 s on 16 vCPUs (AMD EPYC)."]}